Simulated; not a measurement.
{"formula": "Ba3Rh2MoO9", "space_group": "P6_3/mmc", "property": "lattice thermal conductivity", "of": {"temperature_K": 600}, "method": {"name": "the phonons' Boltzmann equation with three-phonon, four-phonon and isotope scattering, and wave-like tunnelling between branches, on forces from r²SCAN", "program": "The DFT code, phono3py 4.13 and FourPhonon 1.3, with our own scripts for the force constants", "known_error": "In our test of r²SCAN near 300 K on 44 crystals that are bonded in three dimensions, it lay typically 13% above single crystals' measured values and 50% above polycrystals', and one in ten was off by a factor of 2."}, "notes": ["The crystal is taken as perfectly ordered, and any mixing of its elements on one kind of site, as in a solid solution, would usually lower the conductivity, and greatly if their masses differ widely.", "The conductivity is a mean over directions, for the perfect lattice as it is at 0 K, whether or not that survives to this temperature.", "The force constants were fitted to the forces in 44 randomly displaced supercells, with Born charges found by perturbation theory with r²SCAN.", "The strongest bonds set the cubic forces' share, which says little of a loosely held atom.", "The carriers' medians are weighted by the heat that each mode carries, and that of the free path needn't be the product of the other two. These medians follow whichever modes still carry the heat, so more scattering can raise them.", "Branches are counted from the lowest at each wavevector.", "The phonons' mesh has 147 wavevectors, and a listed mode's share of the heat is that of all its equivalent wavevectors together. The modes nearest Γ also stand for the longer waves that the mesh misses, so their shares, and those of the lowest frequencies, depend on the mesh.", "Tunnelling between branches is in the conductivity, and is left out of the shares of the heat and of the medians.", "An element's sites are numbered in the order in which the structure lists them.", "Wavevectors q are in the reciprocal axes of the conventional cell.", "The remaining notes are on the crystal's structure and ground state.", "In our tests on compounds of Rh, Ir, Pd, Pt or Au with oxygen or a halogen, the gap in r²SCAN was typically 30 to 50% narrower than HSE06's, which may itself be too wide."], "values": {"conductivity_W_per_m_K": 2.4, "conductivity_by_axis_W_per_m_K": {"a": 2.3, "b": 2.3, "c": 2.6}, "isotopically_pure_conductivity_W_per_m_K": 2.4, "conductivity_in_100_nm_grains_W_per_m_K": 2.1, "conductivity_by_axis_within_one_100_nm_grain_W_per_m_K": {"a": 2.0, "b": 2.0, "c": 2.3}, "frequency_below_which_heat_is_carried_in_100_nm_grains_cm-1": {"50%": 68, "90%": 245}, "percent_of_heat_by_the_lowest_three_branches_in_100_nm_grains": 40, "lattice_thermal_diffusivity_mm2_per_s": 0.84, "isochoric_heat_capacity_MJ_per_m3_K": 2.87, "heat_carriers": {"median_free_path_nm": 12, "median_speed_km_per_s": 2.6, "median_lifetime_ps": 4.5, "percent_of_heat_capacity_that_carries_half_the_heat": 0.9}, "frequency_below_which_heat_is_carried_cm-1": {"50%": 67, "90%": 228}, "percent_of_heat_by_frequency_cm-1": {"0 to 50": 25, "50 to 100": 41, "100 to 150": 9, "150 to 200": 11, "200 to 250": 7, "250 to 300": 2, "300 to 350": 1, "350 to 400": 1, "over 400": 5}, "percent_of_heat_by_branch": {"1": 13, "2": 16, "3": 18, "4": 4, "5": 9, "6": 1, "7 to 90": 40}, "modes_that_carry_the_most_heat": [{"branch": 3, "at": "q = (1/7, 0, 0)", "equivalent_wavevectors": 6, "frequency_cm-1": 54, "speed_km_per_s": 5.3, "lifetime_ps": 9.1, "percent_of_heat": 10.9}, {"branch": 5, "at": "q = (1/7, 0, 1/3)", "equivalent_wavevectors": 12, "frequency_cm-1": 67, "speed_km_per_s": 4.6, "lifetime_ps": 5.5, "percent_of_heat": 8.2}, {"branch": 1, "at": "q = (1/7, 0, 1/3)", "equivalent_wavevectors": 12, "frequency_cm-1": 37, "speed_km_per_s": 2.9, "lifetime_ps": 8.8, "percent_of_heat": 5.3}, {"branch": 2, "at": "q = (1/7, 0, 0)", "equivalent_wavevectors": 6, "frequency_cm-1": 30, "speed_km_per_s": 3.0, "lifetime_ps": 12, "percent_of_heat": 4.5}, {"branch": 2, "at": "q = (1/7, 0, 1/3)", "equivalent_wavevectors": 12, "frequency_cm-1": 39, "speed_km_per_s": 2.8, "lifetime_ps": 7.7, "percent_of_heat": 4.4}, {"branch": 3, "at": "q = (0, 0, 1/3)", "equivalent_wavevectors": 2, "frequency_cm-1": 45, "speed_km_per_s": 5.3, "lifetime_ps": 11, "percent_of_heat": 3.9}, {"branch": 1, "at": "q = (1/7, 0, 0)", "equivalent_wavevectors": 6, "frequency_cm-1": 28, "speed_km_per_s": 2.9, "lifetime_ps": 7.6, "percent_of_heat": 2.8}, {"branch": 9, "at": "q = (1/7, 1/7, 0)", "equivalent_wavevectors": 6, "frequency_cm-1": 90, "speed_km_per_s": 3.7, "lifetime_ps": 4.5, "percent_of_heat": 1.9}], "heat_capacity_weighted_anharmonic_linewidth_percent_of_frequency": 3.0, "cubic_forces_at_classical_thermal_displacements_percent_of_harmonic": 20, "four_phonon_percent_of_heat_carrying_phonons_scattering": 13, "tunnelling_percent_of_conductivity": 22}, "structure": {"cell": {"a": 5.721, "c": 14.302}, "sites": [["Ba", "2b", 0, 0, 0.25], ["Ba", "4f", "1/3", "2/3", 0.0971], ["Rh", "4f", "1/3", "2/3", 0.6561], ["Mo", "2a", 0, 0, 0], ["O", "6h", 0.515, 0.03, 0.25], ["O", "12k", 0.1592, 0.3184, 0.5768]], "relaxed_in": "r²SCAN", "starting_structure": "a guess, made by putting other elements into another crystal's structure, and relaxing or resizing it with learned potentials"}, "ground_state": {"method": "r²SCAN", "program": "dft", "energy_above_hull_meV_per_atom": 0, "magnetic_order": "none"}, "notes_on_the_results": {"notes": ["The conductivity would be 13% higher without four-phonon scattering, and unchanged in the relaxation-time approximation.", "Our own correction for the longest sound waves, which phono3py's mesh samples poorly, gives 13% of the conductivity.", "The grains' walls are taken to scatter every phonon. The conductivity in grains includes 0.53 W/(m K) of tunnelling, which was calculated again with the walls' scattering added to the modes' widths. The values by axis within one grain include tunnelling.", "Tunnelling isn't calculated again for the mean values without four-phonon scattering and with one isotope of each element, but is held at 0.53 W/(m K).", "By the fitted force constants, the lowest optical mode at Γ is 61 cm⁻¹, moving the atoms mostly perpendicular to c, with 52% of its kinetic energy on Ba (52% on Ba2), 18% on Mo, 17% on O (16% on O2) and 13% on Rh; and the lowest mode of the waves that double the cell, at A, is 34 cm⁻¹, moving the atoms mostly perpendicular to c, with 51% of its kinetic energy on Ba (35% on Ba2 and 15% on Ba1), 21% on Rh, 17% on O (12% on O2) and 12% on Mo. Under 40 cm⁻¹ the fit can be off by tens of cm⁻¹, and can hide a weak instability. A mode can be low because its atoms are heavy, so these shares needn't show which atom is held most loosely.", "A separate calculation of its harmonic spectrum, by frozen waves, found no imaginary mode at its own wavevectors."]}, "run_times": {"this_property": ["Drawing of randomly displaced supercells: 3 s on 4 vCPUs (AMD EPYC).", "r²SCAN single point, 48 runs: from 18 s (120 atoms, 3 k-points) to 71 s (150 atoms, 2×2×2 k-mesh) on 16 vCPUs, summing to 27 min.", "r²SCAN DFPT permittivity and Born charges with their ground state (30 atoms, 108 k-points, further k-points of its own for the field's response): 27 s on 16 vCPUs (AMD EPYC).", "phono3py and FourPhonon, phonon Boltzmann transport with three-phonon scattering and randomly sampled four-phonon processes, after a fit of force constants to given forces (30 atoms, 147 three-phonon q-points): 4.0 min on 16 vCPUs (AMD EPYC).", "Together these used 8.5 vCPU-hours."]}}